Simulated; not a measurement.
{"title": "Ordered monolayers of R–COOH (R = dodecyl) on bare Re(0001)", "method": "Plane-wave PAW DFT in VASP 6.6.1, at 0 K with no vibrations. rev-vdW-DF2 relaxed the structures, and r²SCAN+rVV10, optB88-vdW and BEEF-vdW are single points on those. The three vdW-DFs use VASP's recommended PAW datasets at 500 eV, and r²SCAN+rVV10 harder ones at 600 eV. The single points have real-space projectors, a dipole correction and on a metal a finer mesh of k-points than the relaxations. Smearing is Gaussian, of 0.15 eV on a metal and otherwise 0.03, and energies are extrapolated to none. At each density, rigid molecules with extended chains were packed from random starts, the learned potential PET-MAD-S with D3 relaxed and varied the best of those, and DFT relaxed the lowest few. The free molecule is the lowest of up to four conformers, with its chain extended. A second search on the potential began from the lowest arrangements of the heads and their protons that it had found with ethyl tails.", "known_errors": "This kind of calculation missed our marks against measured monolayers, each of which was compared at its measured density, or else at the one with the lowest energy per molecule. For 33 layers the change of work function was off by 0.5 to 0.6 eV (69 to 87%, by the functional), mostly too negative, which is about as poor as guessing one value. Only 8 of those were measured from a clean face, and there rev-vdW-DF2 was off by 0.4 eV (56%). The tilts of 22 were off by 23° (109%), mostly too large. The thicknesses of 13 were off by 18%, and the densities of 18 by 19%, both mostly too small. The energies are unchecked. A second, harder search of 55 random layers found a packing over 0.1 eV lower for 3 of them, by up to 0.3 eV (16%). It moved their changes of work function, which depend strongly on the packing, by about 0.14 eV (12%) on average, and by up to 1.6 eV. Finer k-points moved 16 layers' energies by at most 0.02 eV (0.3% on average). The layer is a perfect crystal with at most three molecules in its cell, on a flat face. So small a cell can space the heads unevenly, which overstates a layer's crowding. A real layer has disordered chains, domains and pinholes, and may rebuild the face, as thiolates do on Cu, Ag and Au by binding adatoms. The search started from the stated form of the head, with acidic protons free to move, so another form may be lower. No barrier to forming the layer, or to its falling apart, was calculated. The energies leave out the entropy that a gas loses on binding, and any solvent, so they don't by themselves say which density forms. ", "face": {"name": "bare Re(0001)", "made": "The slab was cut from the bulk crystal, with 4 atomic layers. The lowest 2 are held at the bulk's places. It keeps the lattice constants of r²SCAN+rVV10, and was relaxed again in each layer's own cell."}, "molecule": {"formula": "C₁₃H₂₆O₂", "smiles": "OC(=O)CCCCCCCCCCCC", "R": "dodecyl"}, "equation": "R–COOH → RCOO* + ½ H₂", "notation": "* marks what is on the face, and a negative energy is downhill from the clean face and the gas. A tilt is from the face's normal, and the thickness runs from the clean face's highest atom to each molecule's highest, both other than H, and is averaged over the cell's molecules. The change of work function is that of the vacuum level over the face, against that under the slab.", "layers": [{"molecules_per_nm²": 5.08, "area_per_molecule_Å²": 19.7, "molecules_in_the_cell": 1, "k_points": "10×10", "energy_of_the_equation_per_molecule_eV": {"rev-vdW-DF2": -2.32, "r²SCAN+rVV10": -2.5, "optB88-vdW": -2.82, "BEEF-vdW": -1.7}, "energy_per_area_in_rev-vdW-DF2_eV_per_nm²": -11.8, "change_of_work_function_eV": {"rev-vdW-DF2": -1.9, "r²SCAN+rVV10": -1.99, "optB88-vdW": -1.83, "BEEF-vdW": -1.75}, "work_function_of_the_clean_slab_eV": {"rev-vdW-DF2": 5.29, "r²SCAN+rVV10": 5.17, "optB88-vdW": 5.25, "BEEF-vdW": 5.23}, "tilt_of_each_tail_degrees": [32], "thickness_Å": 15.8, "gauche_bonds_within_the_cell's_tails": 0, "each_molecule's_bonds_to_the_face_Å": ["O–Re 2.12, O–Re 2.15"], "packings_relaxed_with_the_potential": 177, "DFT's_other_packings_above_it_eV_per_molecule": [0.0, 0.11]}, {"molecules_per_nm²": 4.36, "area_per_molecule_Å²": 22.9, "molecules_in_the_cell": 2, "k_points": "4×9", "energy_of_the_equation_per_molecule_eV": {"rev-vdW-DF2": -2.38, "r²SCAN+rVV10": -2.54, "optB88-vdW": -2.85, "BEEF-vdW": -1.88}, "energy_per_area_in_rev-vdW-DF2_eV_per_nm²": -10.4, "change_of_work_function_eV": {"rev-vdW-DF2": -1.73, "r²SCAN+rVV10": -1.83, "optB88-vdW": -1.67, "BEEF-vdW": -1.6}, "work_function_of_the_clean_slab_eV": {"rev-vdW-DF2": 5.29, "r²SCAN+rVV10": 5.17, "optB88-vdW": 5.26, "BEEF-vdW": 5.24}, "tilt_of_each_tail_degrees": [43, 40], "thickness_Å": 14.4, "gauche_bonds_within_the_cell's_tails": 0, "each_molecule's_bonds_to_the_face_Å": ["O–Re 2.13, O–Re 2.15", "O–Re 2.13, O–Re 2.15"], "packings_relaxed_with_the_potential": 236, "DFT's_other_packings_above_it_eV_per_molecule": [0.02, 0.08]}, {"molecules_per_nm²": 3.81, "area_per_molecule_Å²": 26.2, "molecules_in_the_cell": 1, "k_points": "8×9", "energy_of_the_equation_per_molecule_eV": {"rev-vdW-DF2": -2.38, "r²SCAN+rVV10": -2.54, "optB88-vdW": -2.85, "BEEF-vdW": -1.86}, "energy_per_area_in_rev-vdW-DF2_eV_per_nm²": -9.1, "change_of_work_function_eV": {"rev-vdW-DF2": -1.66, "r²SCAN+rVV10": -1.76, "optB88-vdW": -1.6, "BEEF-vdW": -1.54}, "work_function_of_the_clean_slab_eV": {"rev-vdW-DF2": 5.27, "r²SCAN+rVV10": 5.18, "optB88-vdW": 5.26, "BEEF-vdW": 5.24}, "tilt_of_each_tail_degrees": [50], "thickness_Å": 12.8, "gauche_bonds_within_the_cell's_tails": 0, "each_molecule's_bonds_to_the_face_Å": ["O–Re 2.14, O–Re 2.15"], "packings_relaxed_with_the_potential": 216, "DFT's_other_packings_above_it_eV_per_molecule": [0.02, 0.04]}], "between_the_densities": {"molecules_per_nm²_with_the_lowest_energy_per_molecule": {"rev-vdW-DF2": 3.81, "r²SCAN+rVV10": 3.81, "optB88-vdW": 4.36, "BEEF-vdW": 4.36}, "one_density_is_within_0.05_eV_of_the_lowest_in_every_method": true, "energy_of_each_added_molecule_eV": {"from 3.81 to 4.36 per nm²": {"rev-vdW-DF2": -2.4, "r²SCAN+rVV10": -2.5, "optB88-vdW": -2.9, "BEEF-vdW": -2.0}, "from 4.36 to 5.08 per nm²": {"rev-vdW-DF2": -2.0, "r²SCAN+rVV10": -2.3, "optB88-vdW": -2.6, "BEEF-vdW": -0.7}}, "note": "An added molecule's energy is a small difference between two layers, which magnifies their errors several times."}, "structure_of_one_layer": {"molecules_per_nm²": 5.08, "cell_Å": [[-0.0, 4.766, 0.0], [-4.127, -2.383, 0.0], [0.0, 0.0, 42.0]], "atoms_Å": ["Re 0.00 1.59 1.00 held", "Re -2.75 -1.59 3.23 held", "Re -0.02 1.60 5.52", "Re -2.76 3.19 7.57", "Re -2.75 1.59 1.00 held", "Re -1.38 0.79 3.23 held", "Re -2.76 1.58 5.55", "Re -1.39 0.80 7.70", "Re -1.38 -0.79 1.00 held", "Re 0.00 3.18 3.23 held", "Re -1.38 3.98 5.52", "Re -4.13 0.81 7.71", "O -3.89 5.58 9.84", "C -2.75 5.53 10.42", "O -1.62 5.60 9.81", "C -2.68 5.38 11.92", "C -3.78 4.52 12.53", "C -3.44 4.18 13.99", "C -4.44 3.29 14.71", "C -3.99 2.93 16.12", "C -4.95 2.03 16.88", "C -4.45 1.66 18.28", "C -5.40 0.76 19.06", "C -4.88 0.40 20.45", "C -5.82 -0.49 21.26", "C -5.28 -0.83 22.65", "C -6.23 -1.69 23.48", "H -1.70 4.95 12.15", "H -2.69 6.39 12.36", "H -4.75 5.04 12.47", "H -3.90 3.60 11.94", "H -3.31 5.12 14.56", "H -2.45 3.68 14.01", "H -4.59 2.36 14.13", "H -5.43 3.79 14.75", "H -3.00 2.44 16.07", "H -3.82 3.86 16.70", "H -5.13 1.10 16.30", "H -5.94 2.53 16.97", "H -4.27 2.59 18.86", "H -3.47 1.16 18.19", "H -6.38 1.26 19.15", "H -5.59 -0.17 18.48", "H -4.68 1.33 21.02", "H -3.90 -0.10 20.36", "H -6.80 0.02 21.36", "H -6.02 -1.42 20.70", "H -4.31 -1.35 22.53", "H -5.05 0.10 23.19", "H -5.80 -1.94 24.46", "H -6.47 -2.63 22.96", "H -7.18 -1.16 23.65"]}, "run_times": ["rev-vdW-DF2 relaxation of a molecule in VASP, with the learned potential PET-MAD-S choosing the steps, 2 runs (41 atoms): 335 to 336 s each on 32 vCPUs (AMD EPYC).", "single points of a molecule in VASP, in rev-vdW-DF2, optB88-vdW, BEEF-vdW (41 atoms): 373 s on 32 vCPUs (AMD EPYC).", "single points of a molecule in VASP, in r²SCAN+rVV10 (41 atoms): 443 s on 32 vCPUs (AMD EPYC).", "rev-vdW-DF2 relaxation of a molecule in VASP, with the learned potential PET-MAD-S choosing the steps (2 atoms): 160 s on 8 vCPUs (AMD EPYC).", "single points of a molecule in VASP, in rev-vdW-DF2, optB88-vdW, BEEF-vdW (2 atoms): 206 s on 8 vCPUs (AMD EPYC).", "single points of a molecule in VASP, in r²SCAN+rVV10 (2 atoms): 183 s on 8 vCPUs (AMD EPYC).", "search over packings with the learned potential PET-MAD-S and D3, 12 runs (22 to 56 atoms): 79 to 511 s each on 16 vCPUs (AMD EPYC, Intel Xeon).", "rev-vdW-DF2 relaxation in VASP, with the learned potential PET-MAD-S choosing the steps, 9 runs (52 to 108 atoms): 753 to 6,186 s each on 32 vCPUs (AMD EPYC, Intel Xeon).", "rev-vdW-DF2 relaxation in VASP, with the learned potential PET-MAD-S choosing the steps, 8 runs (12 to 28 atoms): 422 to 1,999 s each on 16 vCPUs (AMD EPYC, Intel Xeon).", "single points in VASP, in rev-vdW-DF2, optB88-vdW, BEEF-vdW, 5 runs (52 to 108 atoms): 1,873 to 7,817 s each on 32 vCPUs (AMD EPYC, Intel Xeon).", "single points in VASP, in r²SCAN+rVV10, 6 runs (12 to 108 atoms): 1,740 to 6,158 s each on 32 vCPUs (AMD EPYC, Intel Xeon).", "single points in VASP, in rev-vdW-DF2, with spin, 3 runs (52 to 108 atoms): 478 to 1,772 s each on 32 vCPUs (AMD EPYC, Intel Xeon).", "single points in VASP, in rev-vdW-DF2, optB88-vdW, BEEF-vdW, 5 runs (12 to 28 atoms): 2,708 to 4,671 s each on 16 vCPUs (AMD EPYC).", "search over packings with the learned potential PET-MAD-S and D3, 6 runs (48 to 108 atoms): 260 to 899 s each on 32 vCPUs (AMD EPYC, Intel Xeon)."]}